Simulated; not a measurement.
{"formula": "TlGdP4O12", "space_group": "C2/c", "property": "magnetic ground state among collinear orders", "method": {"name": "r²SCAN", "program": "dft", "known_error": "On compounds whose moments are Gd's in our tests, it told rightly whether a magnet has a net moment or is an antiferromagnet in 74 of 88, and gave a net moment to 14 of the 68 antiferromagnets. Its competing phases and elements may have used any of our builds. Put on one zero, their energies agreed within 0.13 meV per atom in nine of ten, but about one magnetic run in fifty ended in another state."}, "notes": ["The moments are spins alone, and a site's is that within a sphere whose radius is about 0.4 of its atom's shortest bond.", "The values with spin–orbit coupling rest on a further run, with no atom moved and the spins started along c. All the others leave it out.", "The gap in r²SCAN is typically 20 to 30% too narrow, by our tests.", "With spin–orbit coupling a gap in r²SCAN is usually too narrow, so it needn't be nearer the real one than the gap without."], "caution": "Some of these results are doubtful; see the notes after them.", "values": {"magnetic_order": "ferromagnetic", "kind_of_order_is_decided_in_this_method": false, "net_moment_μB_per_formula_unit": 7.0, "magnetisation_T": 0.33, "site_moments_μB": {"Gd": 6.89}, "with_spin_orbit": {"sizes_of_spin_moments_μB": {"Gd": 6.87}, "net_spin_moment_μB_per_formula_unit": 6.97}, "without_it_on_the_same_k_points": {"sizes_of_spin_moments_μB": {"Gd": 6.89}, "net_spin_moment_μB_per_formula_unit": 7.0}}, "structure": {"cell": {"a": 7.842, "b": 12.676, "c": 10.513, "beta": 110.85}, "sites": [["Tl", "4e", 0, 0.178, 0.25], ["Gd", "4e", 0, 0.8776, 0.25], ["P", "8f", 0.0398, 0.3322, 0.9936], ["P", "8f", 0.2183, 0.4778, 0.4395], ["O", "8f", 0.0591, 0.2488, 0.6052], ["O", "8f", 0.0682, 0.4301, 0.9081], ["O", "8f", 0.1007, 0.3749, 0.4385], ["O", "8f", 0.1452, 0.0063, 0.4205], ["O", "8f", 0.2091, 0.3037, 0.1089], ["O", "8f", 0.2218, 0.0315, 0.6785]], "relaxed_in": "r²SCAN", "starting_structure": "a guess, made by putting other elements into another crystal's structure, and relaxing or resizing it with learned potentials"}, "ground_state": {"method": "r²SCAN", "program": "dft", "energy_above_hull_meV_per_atom": 0}, "notes_on_the_results": {"notes": ["The lowest orders that were compared lie within 1 meV per magnetic atom of each other, so in this method the crystal would order only below about 10 K, if at all, unless other pairs of spins couple more strongly.", "The magnetic order is undecided, since the lowest states are too close to rank with confidence. One of them has opposed spins and no net moment, and the values are for another.", "This is the lowest state found from ten collinear starts. With the full k-points, and relaxed only where that promised a gain, the best other state, in which the share of Gd–Gd pairs that are opposed is all at 6.10 Å and all at 6.23 Å, lies within 0.1 meV per Gd of it."]}}